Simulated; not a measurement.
{"property": "segregation of a dopant, solute or vacancy to a planar fault", "host": "CdS", "host_structure": "wurtzite", "fault": "I2 stacking fault on (0 0 0 1)", "guest": "O on a site of S, neutral", "series": ["Guests on sites of S at the I2 stacking fault on (0 0 0 1) in wurtzite CdS"], "definition": "A segregation energy is that of the cell with the guest at a site, less that with it at the reference, 13.1 Å from the fault's middle. A negative one means that the fault binds the guest. The record is for this charge alone, which needn't be the stable one.", "method": "r²SCAN, with plane waves and PAW, in a fixed periodic cell of 192 sites, in which the faults lie 27 Å apart and the guest 14.4 Å from its images. The learned potential PET-MAD, which knows no charge, relaxed 20 starts, with the guest or its neighbours pushed off each site. r²SCAN relaxed every atom, from each ideal site, shaken and without symmetry. The plane waves faded out smoothly about a cutoff of 540 eV, with Gaussian smearing of 0.01 eV, and energies are taken to zero width. The k-mesh was 2×2×1, shifted off Γ. The DFT code's search for lower electronic states ran on each final structure, and included magnetic ones. HSE06 and PBEsol repeated the main sites as single points on r²SCAN's structures, at 510 and 510 eV. The structures were scaled by 0.991 for PBEsol, which brings the pure host to that functional's own volume. There is no spin–orbit coupling, and no vibration or temperature. Neighbours are listed out to 3.10 Å, or to 1.22 times the nearest one's distance if that is more.", "known_errors": "No segregation energy has been checked against a measurement. Wider or longer cells moved ten guests' energies by 0.003 eV (3%) on average, and at most by 0.019. A search with about three times the starts, and harder shakes, changed one of 32 cases drawn at random by over 0.01 eV: an interstitial H, by 0.08. None of those guests had a lone pair.", "segregation_energy_on_the_site_nearest_the_fault's_middle_eV": {"r2SCAN": 0.028, "HSE06": 0.032, "PBEsol": 0.024}, "agreement": "The methods agree on the sign. They span 0.008, or 29% of their mean size.", "lowest_site_near_the_fault": {"height_ang": -3.8, "segregation_energy_eV": {"r2SCAN": 0.001, "HSE06": 0.001, "PBEsol": -0.001}}, "sites": [{"height_ang": -0.42, "segregation_energy_eV": {"r2SCAN": 0.028, "HSE06": 0.032, "PBEsol": 0.024}, "r2SCAN": {"without_the_guest": {"stacking": "cubic", "neighbours_ang": "3 Cd at 2.545, 1 Cd at 2.550", "bader_charge_e": -0.94}, "neighbours_ang": "4 Cd at 2.250", "move_off_the_site_ang": 0.0, "bader_charge_e": -1.2, "gap_on_a_mesh_that_misses_the_band_edges_eV": 2.04}}, {"height_ang": 2.97, "segregation_energy_eV": {"r2SCAN": 0.025, "HSE06": 0.029, "PBEsol": 0.023}, "r2SCAN": {"without_the_guest": {"stacking": "cubic", "neighbours_ang": "4 Cd at 2.547", "bader_charge_e": -0.94}, "neighbours_ang": "4 Cd at 2.250", "move_off_the_site_ang": 0.01, "bader_charge_e": -1.21, "gap_on_a_mesh_that_misses_the_band_edges_eV": 2.04}}, {"height_ang": -3.8, "segregation_energy_eV": {"r2SCAN": 0.001, "HSE06": 0.001, "PBEsol": -0.001}, "r2SCAN": {"without_the_guest": {"stacking": "hexagonal", "neighbours_ang": "3 Cd at 2.544, 1 Cd at 2.549", "bader_charge_e": -0.94}, "neighbours_ang": "4 Cd at 2.249", "move_off_the_site_ang": 0.01, "bader_charge_e": -1.21, "gap_on_a_mesh_that_misses_the_band_edges_eV": 2.09}}, {"height_ang": -10.57, "segregation_energy_eV": {"r2SCAN": 0.0}, "r2SCAN": {"without_the_guest": {"stacking": "hexagonal", "neighbours_ang": "4 Cd at 2.546", "bader_charge_e": -0.95}, "neighbours_ang": "4 Cd at 2.249", "move_off_the_site_ang": 0.0, "bader_charge_e": -1.21, "gap_on_a_mesh_that_misses_the_band_edges_eV": 2.11}}, {"height_ang": 13.12, "role": "the reference", "stands_at_eV": 0.0, "r2SCAN": {"without_the_guest": {"stacking": "hexagonal", "neighbours_ang": "4 Cd at 2.546", "bader_charge_e": -0.95}, "neighbours_ang": "4 Cd at 2.249", "move_off_the_site_ang": 0.0, "bader_charge_e": -1.21, "gap_on_a_mesh_that_misses_the_band_edges_eV": 2.09}}], "change_in_the_fault's_energy_for_each_percent_of_those_sites_mJ_per_m2": {"about": "It's an estimate for dilute guests spread at random, with no segregation. One part sums the energies on the 3 atomic planes of S nearest the fault, and is uncertain by about 0.2, from the reference alone. The other is from the fault's own stress, as each per cent changes the lattice by −0.149%, taken as alike along all axes.", "r2SCAN": 0.2, "its_parts": {"from_the_sites": 0.6, "from_the_lattice": -0.4}}, "relaxation_volume_at_the_reference_from_the_cell's_pressure_r2SCAN_ang3": -22.8, "clean_fault_r2SCAN": {"energy_mJ_per_m2": 12.5, "expansion_along_the_normal_ang": 0.011, "volume_for_each_site_ang3": 25.41}, "perfect_crystal_r2SCAN": {"space_group": "P6_3mc (186)", "unstrained_cell_to_which_the_indices_refer": {"a_ang": 4.164, "b_ang": 4.164, "c_ang": 6.765, "alpha": 90.0, "beta": 90.0, "gamma": 120.0}, "bulk_modulus_at_fixed_shape_and_sites_GPa": 60, "unstrained_gap_eV": 1.64}, "structures_r2SCAN": {"about": "The atoms are those nearest the guest, in Å from it, with z along the fault's normal.", "cell_ang": [[12.492, -7.212, 0.0], [0.0, 14.424, 0.0], [-2.082, -1.202, 27.071]], "at_a_height_of_-0.42_ang": ["O 0.000 0.000 0.000", "Cd 0.000 0.000 -2.250", "Cd 1.842 1.063 0.734", "Cd 0.000 -2.127 0.734", "Cd -1.841 1.063 0.735", "S -2.029 -1.172 -3.299", "S 0.000 2.343 -3.300", "S 2.029 -1.172 -3.300", "S 2.035 1.174 3.298", "S 0.001 -2.349 3.298", "S -2.034 1.174 3.298", "S 2.038 3.526 0.005", "S 4.073 0.001 0.005", "S -2.035 -3.528 0.006", "S 2.035 -3.528 0.005", "S -4.073 0.001 0.006", "S -2.037 3.527 0.006"], "at_the_reference": ["O 0.000 0.000 0.000", "Cd 0.000 0.000 -2.247", "Cd 1.842 -1.064 0.731", "Cd -1.842 -1.064 0.731", "Cd 0.000 2.127 0.731", "S -2.032 -1.173 -3.292", "S 2.032 -1.173 -3.292", "S 0.000 2.347 -3.292", "S -2.034 -1.175 3.298", "S 0.000 2.350 3.298", "S 2.035 -1.175 3.298", "S 2.040 3.525 0.007", "S 4.072 0.004 0.007", "S -2.040 3.525 0.007", "S -2.033 -3.529 0.008", "S 2.033 -3.529 0.007", "S -4.073 0.004 0.007", "Cd 0.001 0.000 4.274"]}, "run_times": ["r²SCAN relaxation of the perfect crystal, in the DFT code (4 atoms): 13 s on 8 vCPUs (AMD EPYC).", "r²SCAN relaxation of a fault, with single points of it and of the perfect crystal, in the DFT code (16 atoms): 48 s on 16 vCPUs (AMD EPYC).", "a search of a guest's sites and forms on the learned potential PET-MAD (192 atoms): 121 s on 16 vCPUs (AMD EPYC).", "r²SCAN runs of the wide cell without a guest, in the DFT code, 2 runs (192 atoms): 43 to 212 s each on 16 vCPUs (AMD EPYC, Intel Xeon).", "r²SCAN relaxation and single point of a guest at one site, in the DFT code, 5 runs (192 atoms): 965 to 2,230 s each on 16 vCPUs (AMD EPYC, Intel Xeon).", "HSE06 single points on r²SCAN's structures, in the DFT code (192 atoms): 9,634 s on 60 vCPUs (Intel Xeon).", "PBEsol search for the perfect crystal's volume, in the DFT code (4 atoms): 5 s on 8 vCPUs (AMD EPYC).", "PBEsol single points on r²SCAN's structures, in the DFT code, 4 runs (192 atoms): 472 to 781 s each on 16 vCPUs (AMD EPYC 9755, Intel Xeon, Intel Xeon 6975P-C)."]}